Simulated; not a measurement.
{"property": "nucleation of a metal on a surface: a small cluster", "metal": "Mo", "atoms": 2, "substrate": "Si(100)-(2×1), with one NH₂ and one H on each dimer, and every NH₂ on the same side of the row", "series": ["Mo clusters on Si(100)-(2×1), with one NH₂ and one H on each dimer, and every NH₂ on the same side of the row, by the number of atoms", "Clusters of 2 atoms on Si(100)-(2×1), with one NH₂ and one H on each dimer, and every NH₂ on the same side of the row, by the metal", "Clusters of 2 Mo atoms, by the substrate"], "slab": "The slab was cut from the bulk crystal, with 7 atomic layers and an H-capped back. The lowest 2 layers and their H are held. The top's arrangement is the lowest in DFT of several that annealing with the learned potential PET-MAD-S proposed. Its cell has 88 atoms.", "method": "Plane-wave PAW DFT, with a dipole correction, a 2×2 k-mesh shifted off Γ and 0.03 eV of Gaussian smearing, from which the energies are extrapolated to none. r²SCAN+rVV10 (cutoff 510 eV) chose the structures. PBEsol (510 eV) and rev-vdW-DF2 (510 eV) relaxed those again wherever they give a value, with no wider search. All are on r²SCAN+rVV10's lattice. HSE06+D3(BJ) (510 eV) gives single points on r²SCAN+rVV10's structures. In the DFT code each final energy had a search for lower electronic states with collinear spins, which doesn't try every magnetic order. There is no spin–orbit, zero-point or thermal term, and no vibrations were calculated. The free atom is in each method's lowest state, which needn't be the real atom's.", "search": "The learned potentials PET-MAD-S v1.6.0 and PET-OMat-S v1.0.0 (with D3) and a third one relaxed 486 random, grown and altered starts, some of them as deep as the lone adatom, and any that split or came within 4.3 Å of its periodic image was dropped. r²SCAN+rVV10 at 450 eV on a 1×1 k-mesh shifted off Γ began to relax 20 of their low structures, and went on with 3, of which 3 had the full settings. A potential also chose some of the relaxations' steps, but every structure here ends on DFT's own forces (at most 0.06 eV/Å, or 0.08 in the other relaxed methods).", "definitions": "On the learned potentials most of this metal's clusters break bonds of this surface, so flat and heaped ones aren't compared. The energies are of the lowest structure that was met by relaxing clusters onto the surface, and include any reaction, so the binding against free atoms is only a lower bound. A positive binding is a gain.", "known_errors": "This method missed our own marks against measurements. In r²SCAN+rVV10, dimers' binding on metals had a median error of 47% (0.09 eV; always guessing the measured median gives 34%), too strong in 6 of 14, with the right sign in 10 of 11 changes over 0.1 eV. Lone atoms' binding, nearly all on metals, had a median error of 26% (0.53 eV; always guessing the measured median gives 15%), too strong in 21 of 26, with the right sign in 48 of 62 changes over 0.1 eV. Whether the flat cluster of six is the lower gave the observed wetting in 50 of 59 pairs, and wrongly said 'wets' in 9 and 'does not wet' in 0, while guessing that metals alone are wetted gets 50. No nitride, silica or passivated face was among these. A search of twice the effort from another seed, on 5 random pairs of this sort, ended over 0.1 eV lower for 3 of 10 structures and as much higher for 1 (by at most 0.6 eV, or 4% of that one's binding against free atoms).", "doubts": ["Some of these results are doubtful; see the notes after them."], "energies_eV": {"energy per atom over the bulk metal": {"r²SCAN+rVV10": 2.28, "PBEsol": 1.87, "rev-vdW-DF2": 2.16}, "binding per atom, against free atoms": {"r²SCAN+rVV10": 3.71, "PBEsol": 5.24, "rev-vdW-DF2": 4.6, "HSE06+D3(BJ)": 3.74}}, "structures_in_r²SCAN+rVV10": {"surface_cell_ang": [[10.87, 0.0], [0.0, 10.87]], "lowest": {"shape": "a line", "distances_between_neighbours_ang": [2.38], "each_atom's_nearest_in_the_slab_ang": ["N 2.56, Si 2.58, Si 2.58, Si 2.64, Si 2.64, Si 2.77", "Si 2.46, Si 2.53, Si 2.54, Si 2.60, Si 2.66, Si 2.66"], "heights_over_the_clean_slab's_highest_atom_but_H_ang": [-2.47, -4.18], "slab_bonds_parted": {"Si–Si": 2}, "largest_move_of_a_slab_atom_but_H_ang": 1.59, "atoms'_Hirshfeld_moments_muB": [0.0, 0.0], "moment_of_the_cell_muB": 0.0, "highest_filled_and_lowest_empty_level_on_the_mesh_from_the_vacuum_eV": [-3.76, -3.04], "binding_within_the_cluster_lifted_off_and_frozen_eV": 1.99, "binding_of_that_frozen_cluster_to_the_slab_eV": 5.43, "distance_to_its_periodic_image_ang": 9.9, "atoms_from_its_middle_ang": ["Mo 0.58 -0.58 0.85", "Mo -0.58 0.58 -0.85"], "nearest_slab_atoms_ang": ["Si 0.71 -0.71 -2.50", "Si -0.69 -1.94 -1.02", "Si 1.94 0.68 -1.02", "N 1.65 -1.67 2.91", "Si -1.93 -0.21 1.30", "Si 0.21 1.93 1.30", "Si -2.11 2.10 -2.32", "Si -0.66 3.28 -0.84", "Si -3.28 0.66 -0.84", "Si 2.48 -2.48 1.57", "Si -0.72 0.72 -3.70", "Si 3.39 -0.69 0.32", "Si 0.69 -3.39 0.31", "H 2.22 -1.05 3.49", "H 1.04 -2.24 3.48"]}}, "states_in_HSE06+D3(BJ)": {"lowest": {"moment_of_the_cell_muB": 0.0, "highest_filled_and_lowest_empty_level_on_the_mesh_from_the_vacuum_eV": [-3.97, -2.89]}, "clean slab": {"band_edges_from_the_vacuum_on_a_2x2_mesh_through_Gamma_eV": [-4.75, -3.05]}}, "lone_adatom": {"in_r²SCAN+rVV10": {"each_atom's_nearest_in_the_slab_ang": ["N 2.39, Si 2.45, Si 2.45, Si 2.57"], "heights_over_the_clean_slab's_highest_atom_but_H_ang": [-2.81], "largest_move_of_a_slab_atom_but_H_ang": 1.18, "bader_charge_e": 0.38, "atoms'_Hirshfeld_moments_muB": [0.0], "moment_of_the_cell_muB": 0.0, "highest_filled_and_lowest_empty_level_on_the_mesh_from_the_vacuum_eV": [-3.38, -2.72]}}, "free_atom's_unpaired_electrons": {"r²SCAN+rVV10": 6.0, "PBEsol": 6.0, "rev-vdW-DF2": 6.0, "HSE06+D3(BJ)": 6.0}, "bulk_metal_cohesive_energy_eV": {"r²SCAN+rVV10": 5.99, "PBEsol": 7.12, "rev-vdW-DF2": 6.76}, "clean_slab_in_r²SCAN+rVV10": {"band_edges_from_the_vacuum_on_a_2x2_mesh_through_Gamma_eV": [-4.46, -3.2]}, "notes_on_the_results": {"doubts": ["Under the lone adatom, a slab atom over 4.5 Å away moved by 1.2 Å, so its energy may include a change of the surface itself.", "The lone adatom lies 2.8 Å below the slab's highest atom but H, and so in the surface or a hollow of it.", "Under the lowest cluster, a slab atom over 4.5 Å away moved by 2.0 Å, so its energy may include a change of the surface itself.", "An atom of the lowest cluster lies 4.2 Å below the slab's highest atom but H, and so in the surface or a hollow of it.", "The cluster that the energies use lies wholly beneath the slab's top layer, so they say nothing of how the metal binds to this surface or wets it.", "Where a surface reacts, a wider search often finds a lower lone adatom, and this one has had none. So no binding of a lone adatom, or against one, is given.", "On the learned potentials, bonds of the slab parted under 100% of the clusters of four that were let down on it. Such structures are many, so a lower one may well have been missed, for the lone adatom too."]}, "run_times": ["relaxations with a learned potential, and not DFT, 3 runs (89 to 90 atoms): 9 to 32 s each on one shared H100.", "search for a cluster's structures on the learned potential PET-MAD-S v1.6.0, 2 runs (89 to 90 atoms): 693 to 1,376 s each on 8 vCPUs (AMD EPYC, Intel Xeon).", "search for a cluster's structures on the learned potential PET-OMat-S v1.0.0, 2 runs (89 to 90 atoms): 472 to 1,243 s each on 8 vCPUs (AMD EPYC, Intel Xeon).", "r²SCAN+rVV10 points of a first look at a cluster, in the DFT code, 12 runs (89 to 90 atoms): 129 to 357 s each on 8 vCPUs (AMD EPYC 9755, Intel Xeon).", "r²SCAN+rVV10 points of a first look at a cluster (first steps chosen on PET-MAD-S v1.6.0, corrected to them), in the DFT code, 4 runs (89 to 90 atoms): 232 to 324 s each on 8 vCPUs (AMD EPYC 9755, Intel Xeon).", "r²SCAN+rVV10 points of a first look at a cluster (first steps chosen on PET-OMat-S v1.0.0, corrected to them), in the DFT code, 4 runs (89 to 90 atoms): 232 to 376 s each on 8 vCPUs (AMD EPYC 9755, Intel Xeon).", "r²SCAN+rVV10 points that relax a cluster (first steps chosen on PET-MAD-S v1.6.0, corrected to them), in the DFT code (90 atoms): 45 s on 8 vCPUs (AMD EPYC 9755).", "r²SCAN+rVV10 points that relax a cluster, with the search for lower states, in the DFT code, 3 runs (89 to 90 atoms): 307 to 483 s each on 16 vCPUs (AMD EPYC 9755, Intel Xeon, Intel Xeon Platinum 8488C).", "r²SCAN+rVV10 points that relax a cluster, with the search for lower states (first steps chosen on PET-MAD-S v1.6.0, corrected to them), in the DFT code (90 atoms): 192 s on 16 vCPUs (AMD EPYC).", "search for a cluster's structures at the lone adatom's depth, on the learned potential PET-MAD-S v1.6.0, 3 runs (90 atoms): 105 to 196 s each on 16 vCPUs (AMD EPYC).", "search for a cluster's structures at the lone adatom's depth, on the learned potential PET-OMat-S v1.0.0, 3 runs (90 atoms): 123 to 151 s each on 16 vCPUs (AMD EPYC).", "r²SCAN+rVV10 points of a first look at a cluster (first steps chosen on PET-MAD-S v1.6.0, corrected to them), in the DFT code, 3 runs (90 atoms): 22 to 28 s each on one H100.", "r²SCAN+rVV10 points of a first look at a cluster (first steps chosen on PET-OMat-S v1.0.0, corrected to them), in the DFT code, 4 runs (90 atoms): 21 to 25 s each on one H100.", "r²SCAN+rVV10 points that relax a cluster (first steps chosen on PET-OMat-S v1.0.0, corrected to them), in the DFT code (90 atoms): 24 s on one H100.", "r²SCAN+rVV10 points that relax a cluster, with the search for lower states (first steps chosen on PET-OMat-S v1.0.0, corrected to them), in the DFT code (90 atoms): 27 s on one H100.", "PBEsol points that relax a cluster, with the search for lower states (first steps chosen on PET-OMat-S v1.0.0, corrected to them), in the DFT code (90 atoms): 27 s on one H100.", "rev-vdW-DF2 points that relax a cluster, with the search for lower states (first steps chosen on PET-OMat-S v1.0.0, corrected to them), in the DFT code (90 atoms): 27 s on one H100.", "HSE06+D3(BJ) single point of a cluster on its slab, with the search for lower states, in the DFT code (90 atoms): 43 s on one H100.", "r²SCAN+rVV10 single points of a cluster lifted off its slab, with the search for lower states, in the DFT code (2 atoms): 23 s on one H100.", "r²SCAN+rVV10 relaxation of a clean slab (88 atoms): 155 s on 16 vCPUs (Intel Xeon 6975P-C).", "test of whether clusters break a slab's bonds, on the learned potential PET-MAD-S v1.6.0 (92 atoms): 493 s on 4 vCPUs (AMD EPYC).", "test of whether clusters break a slab's bonds, on the learned potential PET-OMat-S v1.0.0 (92 atoms): 287 s on 4 vCPUs (AMD EPYC).", "drawing of a cluster's random starts, 5 runs (89 to 91 atoms): 2 to 3 s each on 4 vCPUs (AMD EPYC).", "r²SCAN+rVV10 points that relax a cluster, in the DFT code, 2 runs (89 atoms): 38 to 74 s each on 8 vCPUs (Intel Xeon).", "PBEsol relaxation of a clean slab, 2 runs (88 atoms): 48 to 121 s each on 16 vCPUs (AMD EPYC 9755, Intel Xeon).", "PBEsol points that relax a cluster, with the search for lower states, in the DFT code (89 atoms): 130 s on 16 vCPUs (Intel Xeon).", "rev-vdW-DF2 relaxation of a clean slab, 2 runs (88 atoms): 74 to 239 s each on 16 vCPUs (AMD EPYC, AMD EPYC 9755).", "rev-vdW-DF2 points that relax a cluster, with the search for lower states, in the DFT code (89 atoms): 86 s on 16 vCPUs (AMD EPYC).", "HSE06+D3(BJ) single point of a cluster on its slab, with the search for lower states, in the DFT code (89 atoms): 389 s on 32 vCPUs (AMD EPYC).", "r²SCAN+rVV10 single point of a clean slab, with the search for lower states, in the DFT code (88 atoms): 118 s on 16 vCPUs (Intel Xeon).", "r²SCAN+rVV10 states of a free atom in the DFT code (1 atoms): 32 s on 8 vCPUs (AMD EPYC).", "r²SCAN+rVV10 relaxation of a bulk metal in the DFT code (1 atoms): 11 s on 8 vCPUs (AMD EPYC).", "r²SCAN+rVV10 single point of a clean slab, for its band edges, in the DFT code (88 atoms): 7 s on 32 vCPUs (AMD EPYC).", "PBEsol single point of a clean slab, with the search for lower states, in the DFT code (88 atoms): 71 s on 16 vCPUs (Intel Xeon).", "PBEsol states of a free atom in the DFT code (1 atoms): 13 s on 8 vCPUs (AMD EPYC).", "PBEsol relaxation of a bulk metal in the DFT code (1 atoms): 8 s on 8 vCPUs (AMD EPYC).", "rev-vdW-DF2 single point of a clean slab, with the search for lower states, in the DFT code (88 atoms): 260 s on 16 vCPUs (Intel Xeon).", "rev-vdW-DF2 states of a free atom in the DFT code (1 atoms): 24 s on 8 vCPUs (AMD EPYC).", "rev-vdW-DF2 relaxation of a bulk metal in the DFT code (1 atoms): 8 s on 8 vCPUs (AMD EPYC).", "HSE06+D3(BJ) single point of a clean slab, with the search for lower states, in the DFT code (88 atoms): 772 s on 32 vCPUs (AMD EPYC 9755).", "HSE06+D3(BJ) states of a free atom in the DFT code (1 atoms): 25 s on 8 vCPUs (AMD EPYC).", "HSE06+D3(BJ) single point of a clean slab, for its band edges, in the DFT code (88 atoms): 43 s on 32 vCPUs (AMD EPYC 9755)."]}